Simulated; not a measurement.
{"formula": "La5Pt3Cu2Al15", "space_group": "I4mm", "property": "orbital make-up of the electronic states", "method": {"name": "r²SCAN, with Löwdin's projections of the states", "program": "our DFT code", "known_error": "In our tests on 61 crystals, our DFT code and VASP agreed within 0.05 eV on a centre and 1 point on a share nine times in ten, but another choice of orbitals often changes a share by 10 to 60% of itself, and typically moves a centre by 0.1 eV, or by 0.3 for an early metal's d and 0.7 for a metal's p."}, "notes": ["Our DFT code projects the states on free atoms' orbitals, made orthogonal by Löwdin's method, and our own script averages over energy, so counts and shares are approximate.", "A shell's centre is the mean energy of the middle 80% of its filled states, over all its element's atoms, and its marks are the means around their 10% and 90% points. Its count includes its share of the bonds, so a formally empty shell has one too.", "Energies are from the Fermi level, and states are counted down to −12 eV, or −17 for La 5d and Al 3p. A shell may have gaps between its marks, so its centre is a mean and needn't be a level. Weight in a distant band can pull a mark far out, and the centre too.", "Densities of states are of both spins, and are converged to about 5%, except beside narrow peaks and in dips. Those at the Fermi level are averaged over about 0.1 eV, so beside a steep edge they take in its tail.", "The rest of the states lies in shells that aren't named, such as most elements' outer s, or in no orbital, as between the atoms. Most metals' empty p shells aren't projected on, so their neighbours' counts and shares take in part of that weight.", "The d shell of La is wide enough to take in part of the neighbours' states, so its weight in the filled states and at the Fermi level can be too high.", "The f shell of La is empty in the free atom, so its count is mixed in from other states, and its weight in the filled states and at the Fermi level depends much on the projection.", "These states are calculated without spin–orbit coupling, which would split Pt 5d."], "values": {"filled_shells": {"La 5d": {"electrons_per_atom": 2.3, "centre_eV": -2.12, "lower_mark_eV": -5.9, "upper_mark_eV": -0.3}, "La 4f": {"electrons_per_atom": 0.1, "centre_eV": -1.64, "lower_mark_eV": -4.5, "upper_mark_eV": -0.2}, "Pt 5d": {"electrons_per_atom": 9.0, "centre_eV": -3.83, "lower_mark_eV": -5.0, "upper_mark_eV": -2.2}, "Cu 3d": {"electrons_per_atom": 9.7, "centre_eV": -3.56, "lower_mark_eV": -4.1, "upper_mark_eV": -2.8}, "Al 3p": {"electrons_per_atom": 2.2, "centre_eV": -2.96, "lower_mark_eV": -7.5, "upper_mark_eV": -0.6}}, "states_at_the_fermi_level_per_eV_per_atom": 0.42, "mean_states_per_eV_per_atom_in_ranges_from_the_fermi_level": {"−1.5 to 0 eV": 0.57, "−0.3 to 0 eV": 0.45, "0 to 0.3 eV": 0.35, "0 to 1.5 eV": 0.34}, "shares_at_the_fermi_level_percent": {"Al 3p": 43, "La 5d": 35, "Pt 5d": 6, "La 4f": 4, "Cu 3d": 1, "the rest": 11}, "states_at_the_fermi_level_per_eV_per_atom_of_its_element": {"La 5d": 0.75, "La 4f": 0.08, "Pt 5d": 0.21, "Cu 3d": 0.064, "Al 3p": 0.3}}, "structure": {"cell": {"a": 4.327, "c": 53.664}, "sites": [["La", "2a", 0, 0, 0], ["La", "2a", 0, 0, 0.1986], ["La", "2a", 0, 0, 0.3999], ["La", "2a", 0, 0, 0.5992], ["La", "2a", 0, 0, 0.7988], ["Pt", "2a", 0, 0, 0.3271], ["Pt", "2a", 0, 0, 0.7262], ["Pt", "2a", 0, 0, 0.928], ["Cu", "2a", 0, 0, 0.1261], ["Cu", "2a", 0, 0, 0.5274], ["Al", "2a", 0, 0, 0.0807], ["Al", "2a", 0, 0, 0.2811], ["Al", "2a", 0, 0, 0.4822], ["Al", "2a", 0, 0, 0.6802], ["Al", "2a", 0, 0, 0.8819], ["Al", "4b", 0, 0.5, 0.0498], ["Al", "4b", 0, 0.5, 0.1488], ["Al", "4b", 0, 0.5, 0.2495], ["Al", "4b", 0, 0.5, 0.3504], ["Al", "4b", 0, 0.5, 0.4511]], "relaxed_in": "r²SCAN", "starting_structure": "a guess, made by putting other elements into another crystal's structure, and relaxing or resizing it with learned potentials"}, "ground_state": {"method": "r²SCAN", "program": "our DFT code", "energy_above_hull_meV_per_atom": 0, "magnetic_order": "none"}, "notes_on_the_results": {"notes": ["Within 1.5 eV of the Fermi level the density of states, per eV and atom and averaged over about 0.1 eV, is highest (0.67) at −1.00 eV. Within 1.5 eV of the Fermi level it is lowest (0.21) at +0.65 eV."]}, "run_times": {"this_property": ["Our DFT code, r²SCAN single point with density of states (25 atoms, 8×8×8 k-mesh, 15×15×15 k-mesh for the density of states): 5.1 min on 16 vCPUs (AMD EPYC)."]}}